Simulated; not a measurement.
{"material": "Pm-3m SrMg(100) on I4/m Ga₂Te₅(121)", "family": "metals on semiconductors and insulators", "design": {"substrate": "Ga2Te5", "film": "SrMg", "fit": 1}, "method": "Our DFT code. r²SCAN+rVV10 with PAW at 480 eV and a dipole correction, on two stoichiometric slabs that meet at one interface, in vacuum. A metal's slab is about 12 Å thick, and another's about 18 to 22 Å, or less in the densest crystals. The learned potential PET-MAD, with D3, thins the strained film, relaxes each slab's far face, and searches the placings of a few stored endings. It moves a magnetic metal, and some other magnets, only as a whole, and those thin as a usual metal does. For up to three pairs of endings, DFT then relaxes up to 6 Å on each side of the interface, with the rest of the film rigid, and the same atoms of each slab alone. The values are those of the pair with the highest work of separation less the cost of its two cuts, which is the potential's less what the bare slabs gain in DFT. Band edges are the unstrained bulk crystals' in HSE06, plus spin–orbit shifts from r²SCAN in VASP where an element is as heavy as Cu (in a magnet, only with Se, Br, Te or I). They are lined up by the atoms' potentials in each slab's middle, and followed to the interface along any field there. Where a metal's carriers enter r²SCAN's own bands, they are read just behind the relaxed atoms. The crystals were relaxed once beforehand in VASP's r²SCAN+rVV10, and PET-MAD ranked their faces.", "check_against_measurements": {"summary": "The barriers were compared with published measurements on 249 pairs, whatever face was measured and with a pair's two barriers related by its measured gap, and were 0.45 eV off for electrons and 0.53 for holes (root mean square), with the largest misses on wide gaps. Their differences between two substrates under one metal beat predicting none, though for electrons only narrowly without the gaps of over 5 eV, but those between two metals on one substrate didn't: they were 0.44 eV off against 0.38, though 70% of those measured at 0.2 eV or more had the right sign. The works were compared with those of 62 pairs, mostly from liquid drops on ceramics or glass and then raised by 28% (the median by which the solid metals' calculated surface energies exceed their liquids' measured surface tensions), and were 0.76 J/m² too high on average, most of all on nitrides, SiC and diamond, and their differences were worse than predicting none (1.04 against 0.54 J/m²). The dipole is unchecked. Where two metals' barriers were calculated to differ by 0.65 eV or more, the measured difference was typically a third of that, so a ranking of metals is the calculation's, and may not hold in real contacts. The 25 electron barriers that were calculated at 0.6 eV or less, with 1.5 eV or more for holes, were 0.5 eV too low on average. About a fifth of the library was added after this comparison: most of its magnets, ordered alloys and semimetals, every crystal of over 24 atoms, and those with Pr, Nd or a noble gas. Eleven electron barriers with those metals, seven of them Cr's, were then 0.77 eV off, or 0.43 without Cr on BN, which was 2.2 eV too low. Three more were stopped unfinished.", "properties": {"electron barrier": {"bar": "missed, with an error in a change of substrate of 0.63 eV, against a bar of 0.40 and 1.31 for predicting no change", "least_change_taken_as_resolved": "0.65 eV"}, "hole barrier": {"bar": "missed, with an error in a change of substrate of 0.80 eV, against a bar of 0.40 and 1.71 for predicting no change", "least_change_taken_as_resolved": "0.8 eV"}}, "failed": {"a barrier's change between two metals on one substrate": "an error of 0.44 eV, against a bar of 0.40 and 0.38 for predicting no change", "work of separation": "an error in a change of 1.04 J/m², against a bar of 0.45 and 0.54 for predicting no change"}}, "known_limit": "Against measurements of liquid metals on crystals with a gap, this method's works of separation did worse than predicting no change. They are those of ideal, clean faces, and can be many times the measured ones, above all on diamond, SiC and nitrides.", "no_result": "In the learned potential PET-MAD the two crystals' atoms mix at once, so the search found no abrupt interface.", "run_times": ["r²SCAN+rVV10 potentials and edges of a bulk crystal in our DFT code (7 atoms): 7 s on 16 vCPUs (Intel Xeon).", "HSE06 band edges of a bulk crystal in our DFT code (7 atoms): 8 s on 16 vCPUs (AMD EPYC)."]}